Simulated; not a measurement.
{"property": "how strain changes a point defect's energies", "host": "polar orthorhombic HfO2", "formula": "HfO2", "defect": "Al on a site of Hf paired with N on a site of O", "symbol": "Al_Hf–N_O", "method": "Plane-wave PAW DFT, in a supercell of 144 sites with one k-point away from Γ, Gaussian smearing of 0.01 eV and no symmetry, at 0 K and without vibrations, dispersion or spin–orbit coupling. Each charge starts from its own lowest site, structure and spin, which a search of many sites, rebonded shapes and random moves had found in r²SCAN and HSE06, without strain and with an older build. HSE06 relaxed the atoms to 0.005 eV/Å without strain, and to 0.01 at each strain of the series. DD-r²SCAN and r²SCAN each moved the atoms again, without strain. Each method has its own lattice and elastic constants, and its cutoff's middle is 510 eV in HSE06, 570 eV in DD-r²SCAN and 570 eV in r²SCAN. DD-r²SCAN is a dielectric-dependent global hybrid on r²SCAN, whose 21.2% of exact exchange is the inverse of r²SCAN's optical permittivity. Each relaxed cell was searched for lower electronic states, with an open shell's net spin held. A strained one starts from the unstrained structure and magnetic order, so another form may come lower under strain. Dipoles come from the stress less the perfect supercell's, averaged over the defect's own symmetry. Charged formation energies have Kumagai and Oba's correction, with r²SCAN's static permittivity and its slope in the strain. Their dipoles take the band edge's own slope, in place of the program's estimated offset.", "known_error": "Against measurements, and as a share of their mean size, HSE06 missed the volumes of 12 dopants in Si, Ge, GaAs and diamond by 20% on average, the pressure shifts of 16 levels in Si, Ge, GaAs and InP by 19%, and the traceless dipoles of 6 defects in Si and diamond by 26%, with every clear sign right. Most of those levels' shifts are largely the band's own. No other host was checked, and so no oxide or nitride.", "definitions": "Strain and stress are positive in tension. The conventional cell's a lies along x and its b in the plane of x and y, and tensors are listed as xx, yy, zz, yz, xz and xy. The elastic dipole is minus the formation energy's slope in the strain, with the atoms' chemical potentials fixed. The relaxation volume is that energy's slope in the pressure, where 1 Å³ is 6.24 meV/GPa. It's the crystal's change of volume at a fixed number of sites. An atom's listed neighbours are only its nearest, and may leave out bonds that are over about a tenth longer. A charged defect's values depend on where its electrons go, and have the Fermi level tied to the valence band's top unless they name the conduction band. Where a strain splits either edge, dipoles and slopes take its mean, while the series takes the highest valence state and the lowest conduction one. Under biaxial strain the crystal is a film on the named plane with a free face, and under uniaxial stress a bar along the named direction with free sides, both by linear elasticity. The values hold only for the printed form and its copies under the host's symmetry. Any form on an unlike site or along an unlike bond wasn't strained, though it can lie close in energy and have slopes of the other sign.", "notes": ["By the search it can also take the charge -2 and +4, at which it wasn't strained.", "All the methods share a supercell and k-point that needn't have the host's symmetry. Where an unpaired electron has nearly equal orbitals to choose from, that can pick one or turn the dipole."], "host_crystal": {"space_group": "Pca2_1", "a_b_c_Å": {"HSE06": [5.245, 5.034, 5.061], "DD-r²SCAN": [5.226, 5.017, 5.043], "r²SCAN": [5.246, 5.03, 5.059]}, "volume_per_atom_Å3": {"HSE06": 11.14, "DD-r²SCAN": 11.02, "r²SCAN": 11.12}, "bulk_modulus_GPa": {"HSE06": 222, "DD-r²SCAN": 235, "r²SCAN": 223}, "elastic_constants_in_HSE06_GPa": {"C11": 384, "C12": 146, "C13": 108, "C22": 425, "C23": 134, "C33": 416, "C44": 100, "C55": 93, "C66": 137}, "band_gap_eV": {"HSE06": 6.09, "DD-r²SCAN": 6.9, "r²SCAN": 4.94}, "gap_under_pressure_meV_per_GPa": {"HSE06": 8.8, "DD-r²SCAN": 11.3, "r²SCAN": 11.1}, "dipole_to_add_per_unit_charge_for_the_conduction_band_in_HSE06_eV": [-0.1, 2.9, 3.4, 0.0, 0.0, 0.0]}, "states": [{"charge": 3, "net_spin_μB": 1, "structure_in_HSE06": {"point_group_within_0.04_Å": "1", "in_words": "One Al lies between the sites, with 4 O at 1.79 to 1.89 Å and 1 N at 1.95 Å. One N lies between the sites, with 2 O at 1.32 to 1.34 Å and 1 Al at 1.95 Å. A site of O, which in the perfect crystal has 3 neighbours at a mean 2.10 Å, is empty, with 2 Hf at 2.32 to 2.33 Å from its middle. A site of Hf, which in the perfect crystal has 7 neighbours at a mean 2.15 Å, is empty, with 2 O at 1.97 to 1.99 Å and 4 O at 2.15 to 2.24 Å from its middle. The host's other largest moves are O by 0.35 Å, O by 0.33 Å and O by 0.32 Å. The largest moments, in μB, are 0.51 on N, 0.23 on O and 0.13 on O.", "nearest_atoms_Å": ["Al -0.01 -1.37 0.09", "N 0.61 0.45 0.35", "O 1.71 0.70 -0.33", "O 0.76 0.72 1.66", "O -1.23 -1.46 1.40", "O 1.22 -1.78 -1.17", "O -1.41 -1.40 -1.13", "O 1.30 -1.83 1.36", "O -1.40 3.31 -1.11", "Hf -2.65 2.33 0.24", "Hf -0.13 2.37 -2.56"]}, "Bader_charges_and_volumes_in_HSE06": "Al +2.57 e and 3.2 Å³; N +0.07 e and 10.3 Å³; the perfect host's Hf +2.78 e and 9.7 Å³; the perfect host's O -1.39 e and 11.9 Å³", "elastic_dipole_eV": {"HSE06": [7.0, 1.9, 1.8, 1.9, -2.1, -0.6], "DD-r²SCAN": [6.3, 0.7, 1.1, 1.9, -2.2, -0.6], "r²SCAN": [6.6, 1.5, 1.5, 1.9, -2.2, -0.4]}, "relaxation_volume_Å3": {"HSE06": 2.7, "DD-r²SCAN": 1.9, "r²SCAN": 2.4}, "relaxation_volume_with_the_Fermi_level_at_the_conduction_band_Å3": {"HSE06": 6.9, "DD-r²SCAN": 7.4, "r²SCAN": 7.7}, "slopes_of_the_formation_energy": {"meV_per_%_of_biaxial_strain": {"(0 0 1)": {"HSE06": -78, "DD-r²SCAN": -64, "r²SCAN": -72}}, "meV_per_%_of_strain_under_uniaxial_stress": {"[1 0 0]": {"HSE06": -61, "DD-r²SCAN": -59, "r²SCAN": -59}}}}, {"charge": 1, "net_spin_μB": 1, "structure_in_HSE06": {"point_group_within_0.04_Å": "1", "in_words": "One N lies between the sites, with 1 O at 1.40 Å and 1 Al at 1.93 Å. One Al has 4 O at 1.81 to 2.01 Å and 1 N at 1.93 Å, and lies 0.47 Å from a site of Hf, which in the perfect crystal has 7 neighbours at a mean 2.15 Å. A site of O, which in the perfect crystal has 3 neighbours at a mean 2.10 Å, is empty, with 2 Hf at 2.23 to 2.31 Å and 1 Al at 2.46 Å from its middle. The host's other largest moves are O by 0.33 Å. The largest moments, in μB, are 0.71 on N and 0.12 on O.", "nearest_atoms_Å": ["Al 0.33 -1.17 0.74", "N 0.33 0.35 -0.44", "O 1.72 0.32 -0.45", "O -1.09 -1.90 1.58", "O 1.47 -2.28 1.70", "O 0.76 0.04 2.18", "O 1.21 -2.16 -0.77", "Hf -0.04 1.81 -2.23", "Hf -2.56 1.85 0.48"]}, "Bader_charges_and_volumes_in_HSE06": "N -0.62 e and 12.8 Å³; Al +2.57 e and 3.5 Å³", "elastic_dipole_eV": {"HSE06": [1.1, 1.5, 3.4, 1.4, -0.6, 0.4], "DD-r²SCAN": [0.4, 1.4, 3.5, 1.2, -0.6, 0.5], "r²SCAN": [0.8, 1.9, 3.5, 1.2, -0.6, 0.5]}, "relaxation_volume_Å3": {"HSE06": 1.5, "DD-r²SCAN": 1.2, "r²SCAN": 1.5}, "relaxation_volume_with_the_Fermi_level_at_the_conduction_band_Å3": {"HSE06": 2.9, "DD-r²SCAN": 3.1, "r²SCAN": 3.3}, "slopes_of_the_formation_energy": {"meV_per_%_of_biaxial_strain": {"(0 0 1)": {"HSE06": -7, "DD-r²SCAN": 3, "r²SCAN": -6}}, "meV_per_%_of_strain_under_uniaxial_stress": {"[1 0 0]": {"HSE06": -1, "DD-r²SCAN": 6, "r²SCAN": 4}}}}, {"charge": -1, "net_spin_μB": 1, "structure_in_HSE06": {"point_group_within_0.04_Å": "1", "in_words": "One N has 1 Al at 1.96 Å and 2 Hf at 2.23 Å, and lies 0.22 Å from a site of O, which in the perfect crystal has 3 neighbours at a mean 2.10 Å. One Al has 5 O at 1.92 to 2.08 Å and 1 N at 1.96 Å, and lies 0.29 Å from a site of Hf, which in the perfect crystal has 7 neighbours at a mean 2.15 Å. The largest moments, in μB, are 0.75 on N.", "nearest_atoms_Å": ["Al 0.51 -0.72 0.43", "N -0.52 0.71 -0.44", "O 0.86 0.22 2.06", "O 2.06 0.20 -0.41", "O -0.97 -1.71 1.36", "O 1.57 -2.07 1.48", "O 1.26 -2.06 -0.98", "Hf -2.28 1.87 0.25", "Hf -0.03 1.86 -2.29"]}, "Bader_charges_and_volumes_in_HSE06": "N -1.41 e and 14.8 Å³; Al +2.57 e and 3.6 Å³", "elastic_dipole_eV": {"HSE06": [-0.8, -2.7, -0.2, 2.8, 3.5, 1.1], "DD-r²SCAN": [-1.1, -2.9, -0.1, 3.0, 3.7, 1.0], "r²SCAN": [-0.9, -2.5, 0.0, 2.8, 3.5, 1.1]}, "relaxation_volume_Å3": {"HSE06": -0.8, "DD-r²SCAN": -0.9, "r²SCAN": -0.8}, "relaxation_volume_with_the_Fermi_level_at_the_conduction_band_Å3": {"HSE06": -2.2, "DD-r²SCAN": -2.7, "r²SCAN": -2.5}, "slopes_of_the_formation_energy": {"meV_per_%_of_biaxial_strain": {"(0 0 1)": {"HSE06": 34, "DD-r²SCAN": 39, "r²SCAN": 34}}, "meV_per_%_of_strain_under_uniaxial_stress": {"[1 0 0]": {"HSE06": -1, "DD-r²SCAN": 2, "r²SCAN": 2}}}}], "levels": [{"transition": "(+3/+1)", "above_the_valence_band_eV": {"HSE06": 2.04, "DD-r²SCAN": 2.32, "r²SCAN": 1.15}, "growth_of_its_distance_from_the_valence_band_meV_per_GPa": {"HSE06": -4, "DD-r²SCAN": -2, "r²SCAN": -3}, "growth_of_its_distance_from_the_conduction_band_meV_per_GPa": {"HSE06": 13, "DD-r²SCAN": 13, "r²SCAN": 14}}, {"transition": "(+1/-1)", "above_the_valence_band_eV": {"HSE06": 2.41, "DD-r²SCAN": 2.72, "r²SCAN": 1.52}, "growth_of_its_distance_from_the_valence_band_meV_per_GPa": {"HSE06": -7, "DD-r²SCAN": -7, "r²SCAN": -7}, "growth_of_its_distance_from_the_conduction_band_meV_per_GPa": {"HSE06": 16, "DD-r²SCAN": 18, "r²SCAN": 18}}], "agreement_of_the_methods": "Each of the defect's volumes and slopes has 3 methods. Of the 12 that aren't close to zero, they agree on every sign, and their range is a median 12% of the largest size. They agree on the order of the charges' volumes.", "series_in_HSE06": {"hydrostatic_pressure": {"volume_change_%": [-1.5, 0.0, 1.5], "pressure_GPa": [3.48, 0.0, -3.15], "band_gap_eV": [6.121, 6.085, 6.062], "charge_+3": {"change_in_formation_energy_meV": [42, 0, -67], "the_same_at_the_conduction_band_meV": [148, 0, -137], "mean_distance_from_Al_to_its_4_nearest_O_Å": [1.828, 1.836, 1.844], "mean_distance_from_N_to_its_2_nearest_O_Å": [1.327, 1.328, 1.329]}, "charge_+1": {"change_in_formation_energy_meV": [22, 0, -41], "the_same_at_the_conduction_band_meV": [57, 0, -64], "mean_distance_from_N_to_its_1_nearest_O_Å": [1.394, 1.396, 1.398], "mean_distance_from_Al_to_its_4_nearest_O_Å": [1.899, 1.9, 1.902]}, "charge_-1": {"change_in_formation_energy_meV": [-23, 0, 11], "mean_distance_from_N_to_its_1_nearest_Al_Å": [1.952, 1.964, 1.976], "mean_distance_from_Al_to_its_5_nearest_O_Å": [1.999, 2.004, 2.008]}, "(+3/+1)_above_the_valence_band_eV": [2.034, 2.044, 2.057], "(+1/-1)_above_the_valence_band_eV": [2.391, 2.414, 2.44]}, "biaxial_strain_on_(0 0 1)": {"strain_%": [-2.0, -1.0, 0.0, 1.0, 2.0], "stress_GPa": [-10.51, -5.04, 0.0, 4.52, 8.34], "volume_change_per_unit_strain": 1.42, "band_gap_eV": [6.093, 6.098, 6.085, 6.081, 6.102], "rise_of_the_valence_top_beyond_its_mean_slope_meV": [17, -2, 0, -3, -18], "charge_+3": {"change_in_formation_energy_meV": [144, 52, 0, -89, -224], "the_same_at_the_conduction_band_meV": [167, 90, 0, -102, -175], "mean_distance_from_Al_to_its_4_nearest_O_Å": [1.829, 1.832, 1.836, 1.841, 1.846], "mean_distance_from_N_to_its_2_nearest_O_Å": [1.327, 1.328, 1.328, 1.328, 1.328]}, "charge_+1": {"change_in_formation_energy_meV": [-23, -8, 0, -24, -82], "the_same_at_the_conduction_band_meV": [-15, 4, 0, -28, -66], "mean_distance_from_N_to_its_1_nearest_O_Å": [1.391, 1.394, 1.396, 1.399, 1.402], "mean_distance_from_Al_to_its_4_nearest_O_Å": [1.905, 1.902, 1.9, 1.897, 1.892]}, "charge_-1": {"change_in_formation_energy_meV": [-154, -50, 0, 18, 1], "mean_distance_from_N_to_its_1_nearest_Al_Å": [1.93, 1.947, 1.964, 1.98, 1.993], "mean_distance_from_Al_to_its_5_nearest_O_Å": [2.005, 2.003, 2.004, 2.004, 2.005]}, "(+3/+1)_above_the_valence_band_eV": [1.96, 2.013, 2.044, 2.077, 2.115], "(+1/-1)_above_the_valence_band_eV": [2.348, 2.393, 2.414, 2.434, 2.455]}, "uniaxial_stress_along_[1 0 0]": {"strain_%": [-1.0, 0.0, 1.0], "stress_GPa": [-3.36, 0.0, 3.11], "volume_change_per_unit_strain": 0.54, "band_gap_eV": [6.071, 6.085, 6.102], "charge_+3": {"change_in_formation_energy_meV": [60, 0, -64], "the_same_at_the_conduction_band_meV": [17, 0, -14], "mean_distance_from_Al_to_its_4_nearest_O_Å": [1.831, 1.836, 1.841], "mean_distance_from_N_to_its_2_nearest_O_Å": [1.327, 1.328, 1.329]}, "charge_+1": {"change_in_formation_energy_meV": [-5, 0, -8], "the_same_at_the_conduction_band_meV": [-19, 0, 9], "mean_distance_from_N_to_its_1_nearest_O_Å": [1.395, 1.396, 1.398], "mean_distance_from_Al_to_its_4_nearest_O_Å": [1.902, 1.9, 1.897]}, "charge_-1": {"change_in_formation_energy_meV": [-7, 0, -8], "mean_distance_from_N_to_its_1_nearest_Al_Å": [1.96, 1.964, 1.968], "mean_distance_from_Al_to_its_5_nearest_O_Å": [2.006, 2.004, 2.001]}, "(+3/+1)_above_the_valence_band_eV": [2.011, 2.044, 2.072], "(+1/-1)_above_the_valence_band_eV": [2.412, 2.414, 2.414]}}, "run_times": ["HSE06 relaxation and search for lower states of the perfect supercell, in the DFT code (144 atoms): 43 s on one H200.", "HSE06 relaxation and search for lower states, in the DFT code, 3 runs (144 atoms): 39 to 47 s each on one H100.", "HSE06 relaxations and searches for lower states under strain of the perfect supercell, in the DFT code, 3 runs (144 atoms): 71 to 142 s each on one H200.", "HSE06 relaxations and searches for lower states under strain, in the DFT code, 3 runs (144 atoms): 260 to 290 s each on one H100.", "DD-r²SCAN relaxation and search for lower states of the perfect supercell, in the DFT code (144 atoms): 57 s on one H100.", "DD-r²SCAN relaxation and search for lower states, in the DFT code, 3 runs (144 atoms): 51 to 71 s each on one H100.", "r²SCAN relaxation and search for lower states of the perfect supercell, in the DFT code (144 atoms): 171 s on 16 vCPUs (AMD EPYC).", "r²SCAN relaxation and search for lower states, in the DFT code, 3 runs (144 atoms): 278 to 614 s each on 16 vCPUs (AMD EPYC, Intel Xeon)."]}